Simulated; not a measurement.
{"series": "Clusters of 5 atoms on bare α-MoO₃(010)", "what_changes": "the metal", "about": "These values are gathered from the members' own records, and the series may have further members that aren't given here. A pair of members is compared in the methods that have both. The methods disagree on it if two put it in opposite orders, each by more than any stated margin, and it's otherwise too close to tell if one is within that margin. Signs are counted likewise. A percentage is null where the mean size is within the margin. Agreement between methods doesn't show that they're right.", "quantities": [{"quantity": "heaped less flat, for the whole cluster (positive if flat is lower), in eV", "methods_and_checks": ["Slab DFT in our DFT code, on the lowest flat and heaped clusters that a search with learned potentials and DFT found. Each semilocal method relaxed those, and any hybrid's or VASP's values are single points. A positive binding is a gain. One that breaks or much stretches a bond of the slab counts as reacted, and is used only where no other was found, or where most clusters react. A cluster is heaped if an atom sits on top of others, or stands over 1.2 Å above one and clearly further from the slab, so an upright one counts. Any other is called flat, and can be tilted, puckered or even three-dimensional. Either may be a saddle. This method missed our own marks against measurements. In r²SCAN+rVV10, dimers' binding on metals had a median error of 47% (0.09 eV; always guessing the measured median gives 34%), too strong in 6 of 14, with the right sign in 10 of 11 changes over 0.1 eV. Lone atoms' binding, nearly all on metals, had a median error of 26% (0.53 eV; always guessing the measured median gives 15%), too strong in 21 of 26, with the right sign in 48 of 62 changes over 0.1 eV. Whether the flat cluster of six is the lower gave the observed wetting in 50 of 59 pairs, and wrongly said 'wets' in 9 and 'does not wet' in 0, while guessing that metals alone are wetted gets 50. No nitride, silica or passivated face was among these. The search can miss a form's lowest cluster, and the slab, its mesh or a sheet's cell can be too small. A search of twice the effort from another seed, on 25 random pairs whose surface mostly stays intact, ended over 0.1 eV lower for 8 of 129 structures and as much higher for 1 (by at most 1.2 eV, or 11% of that one's binding against free atoms). It found 6 forms that the first hadn't, and missed 3. With a denser mesh (and a metal one layer thicker) or a wider sheet, the binding per atom of 12 clusters of four against free atoms moved by at most 0.09 eV (2%). Heaped less flat moved by at most 0.11 eV (10% of its mean size), but for one case whose new search missed the lowest heap, by 2.0 eV."], "members": [{"member": "Co", "note": "Its flat form's atoms differ in height by 2.2 Å, so that form isn't a level layer. Its own record lists doubts.", "r²SCAN+rVV10": 0.43, "PBEsol": 0.39, "rev-vdW-DF2": 0.37}, {"member": "Cu", "note": "Its own record lists doubts.", "r²SCAN+rVV10": -0.06, "PBEsol": -0.2, "rev-vdW-DF2": 0.08}, {"member": "Ir", "note": "Its flat form's atoms differ in height by 0.9 Å, so that form isn't a level layer. Its own record lists doubts.", "r²SCAN+rVV10": -0.79, "PBEsol": -0.66, "rev-vdW-DF2": -0.84}, {"member": "Mo", "note": "Its heaped form reaches 1.3 Å deeper than the flat one, into the surface or a hollow of it, and so isn't a mound on top. Its own record lists doubts.", "r²SCAN+rVV10": -0.35, "PBEsol": -0.6, "rev-vdW-DF2": -0.6}, {"member": "Rh", "note": "Its heaped form reaches 1.9 Å deeper than the flat one, into the surface or a hollow of it, and so isn't a mound on top. Its own record lists doubts.", "r²SCAN+rVV10": -0.41, "PBEsol": -0.36, "rev-vdW-DF2": -0.32}, {"member": "Ru", "note": "Its own record lists doubts.", "r²SCAN+rVV10": 0.13, "PBEsol": 0.86, "rev-vdW-DF2": 0.47}], "agreement": {"margin": 0.05, "all methods": {"on_each_member's_sign": {"agree": 5, "disagree": 1}, "on_each_pair's_order": {"agree": 13, "disagree": 2}}, "PBEsol against r²SCAN+rVV10": {"on_each_member's_sign": {"agree": 6, "disagree": 0}, "on_each_pair's_order": {"agree": 13, "disagree": 2}, "mean_difference": 0.08, "mean_absolute_difference_as_percent_of_the_mean_size": 61.8, "mean_absolute_difference_in_changes_between_members_as_percent_of_their_mean_size": 72.4}, "rev-vdW-DF2 against r²SCAN+rVV10": {"on_each_member's_sign": {"agree": 5, "disagree": 1}, "on_each_pair's_order": {"agree": 13, "disagree": 2}, "mean_difference": 0.035, "mean_absolute_difference_as_percent_of_the_mean_size": 42.9, "mean_absolute_difference_in_changes_between_members_as_percent_of_their_mean_size": 46.1}}}, {"quantity": "binding per atom, against lone adatoms, in eV", "methods_and_checks": ["Slab DFT in our DFT code, on the lowest flat and heaped clusters that a search with learned potentials and DFT found. Each semilocal method relaxed those, and any hybrid's or VASP's values are single points. A positive binding is a gain. One that breaks or much stretches a bond of the slab counts as reacted, and is used only where no other was found, or where most clusters react. A cluster is heaped if an atom sits on top of others, or stands over 1.2 Å above one and clearly further from the slab, so an upright one counts. Any other is called flat, and can be tilted, puckered or even three-dimensional. Either may be a saddle. This method missed our own marks against measurements. In r²SCAN+rVV10, dimers' binding on metals had a median error of 47% (0.09 eV; always guessing the measured median gives 34%), too strong in 6 of 14, with the right sign in 10 of 11 changes over 0.1 eV. Lone atoms' binding, nearly all on metals, had a median error of 26% (0.53 eV; always guessing the measured median gives 15%), too strong in 21 of 26, with the right sign in 48 of 62 changes over 0.1 eV. Whether the flat cluster of six is the lower gave the observed wetting in 50 of 59 pairs, and wrongly said 'wets' in 9 and 'does not wet' in 0, while guessing that metals alone are wetted gets 50. No nitride, silica or passivated face was among these. The search can miss a form's lowest cluster, and the slab, its mesh or a sheet's cell can be too small. A search of twice the effort from another seed, on 25 random pairs whose surface mostly stays intact, ended over 0.1 eV lower for 8 of 129 structures and as much higher for 1 (by at most 1.2 eV, or 11% of that one's binding against free atoms). It found 6 forms that the first hadn't, and missed 3. With a denser mesh (and a metal one layer thicker) or a wider sheet, the binding per atom of 12 clusters of four against free atoms moved by at most 0.09 eV (2%). Heaped less flat moved by at most 0.11 eV (10% of its mean size), but for one case whose new search missed the lowest heap, by 2.0 eV."], "members": [{"member": "Co", "note": "In r²SCAN+rVV10 the lone adatom has sunk into the surface, while 4 of the 5 atoms of the cluster that the energies use lie over 1.5 Å higher. So its bindings against lone adatoms include the cost of bringing those up, and don't say how atoms bind when they meet on top of the surface. Its flat form's atoms differ in height by 2.2 Å, so that form isn't a level layer. Its own record lists doubts.", "r²SCAN+rVV10": -0.6, "PBEsol": -0.44, "rev-vdW-DF2": -0.44}, {"member": "Cu", "note": "Its own record lists doubts.", "r²SCAN+rVV10": 0.01, "PBEsol": 0.01, "rev-vdW-DF2": -0.08}, {"member": "Ir", "note": "Its flat form's atoms differ in height by 0.9 Å, so that form isn't a level layer. Its own record lists doubts.", "r²SCAN+rVV10": 0.74, "PBEsol": 0.79, "rev-vdW-DF2": 0.76}, {"member": "Mo", "note": "Its heaped form reaches 1.3 Å deeper than the flat one, into the surface or a hollow of it, and so isn't a mound on top. Its own record lists doubts.", "r²SCAN+rVV10": 0.11, "PBEsol": 0.34, "rev-vdW-DF2": 0.35}, {"member": "Rh", "note": "Its heaped form reaches 1.9 Å deeper than the flat one, into the surface or a hollow of it, and so isn't a mound on top. Its own record lists doubts.", "r²SCAN+rVV10": 0.38, "PBEsol": 0.58, "rev-vdW-DF2": 0.48}, {"member": "Ru", "note": "Its own record lists doubts.", "r²SCAN+rVV10": 0.67, "PBEsol": 0.89, "rev-vdW-DF2": 0.86}, {"member": "W", "note": "Its heaped form reaches 1.8 Å deeper than the flat one, into the surface or a hollow of it, and so isn't a mound on top. A reacted structure lies 1.3 eV lower in r²SCAN+rVV10. Its own record lists doubts.", "r²SCAN+rVV10": -0.37}], "agreement": {"margin": 0.04, "all methods": {"on_each_member's_sign": {"agree": 5, "disagree": 0, "too_close_to_tell": 1}, "on_each_pair's_order": {"agree": 14, "disagree": 1}}, "PBEsol against r²SCAN+rVV10": {"on_each_member's_sign": {"agree": 5, "disagree": 0, "too_close_to_tell": 1}, "on_each_pair's_order": {"agree": 14, "disagree": 1}, "mean_difference": 0.143, "mean_absolute_difference_as_percent_of_the_mean_size": 34.3, "mean_absolute_difference_in_changes_between_members_as_percent_of_their_mean_size": 19.0}, "rev-vdW-DF2 against r²SCAN+rVV10": {"on_each_member's_sign": {"agree": 5, "disagree": 0, "too_close_to_tell": 1}, "on_each_pair's_order": {"agree": 14, "disagree": 1}, "mean_difference": 0.103, "mean_absolute_difference_as_percent_of_the_mean_size": 31.9, "mean_absolute_difference_in_changes_between_members_as_percent_of_their_mean_size": 24.8}}}, {"quantity": "energy per atom over the bulk metal, in eV", "methods_and_checks": ["Slab DFT in our DFT code, on the lowest flat and heaped clusters that a search with learned potentials and DFT found. Each semilocal method relaxed those, and any hybrid's or VASP's values are single points. A positive binding is a gain. One that breaks or much stretches a bond of the slab counts as reacted, and is used only where no other was found, or where most clusters react. A cluster is heaped if an atom sits on top of others, or stands over 1.2 Å above one and clearly further from the slab, so an upright one counts. Any other is called flat, and can be tilted, puckered or even three-dimensional. Either may be a saddle. This method missed our own marks against measurements. In r²SCAN+rVV10, dimers' binding on metals had a median error of 47% (0.09 eV; always guessing the measured median gives 34%), too strong in 6 of 14, with the right sign in 10 of 11 changes over 0.1 eV. Lone atoms' binding, nearly all on metals, had a median error of 26% (0.53 eV; always guessing the measured median gives 15%), too strong in 21 of 26, with the right sign in 48 of 62 changes over 0.1 eV. Whether the flat cluster of six is the lower gave the observed wetting in 50 of 59 pairs, and wrongly said 'wets' in 9 and 'does not wet' in 0, while guessing that metals alone are wetted gets 50. No nitride, silica or passivated face was among these. The search can miss a form's lowest cluster, and the slab, its mesh or a sheet's cell can be too small. A search of twice the effort from another seed, on 25 random pairs whose surface mostly stays intact, ended over 0.1 eV lower for 8 of 129 structures and as much higher for 1 (by at most 1.2 eV, or 11% of that one's binding against free atoms). It found 6 forms that the first hadn't, and missed 3. With a denser mesh (and a metal one layer thicker) or a wider sheet, the binding per atom of 12 clusters of four against free atoms moved by at most 0.09 eV (2%). Heaped less flat moved by at most 0.11 eV (10% of its mean size), but for one case whose new search missed the lowest heap, by 2.0 eV."], "members": [{"member": "Co", "note": "Its flat form's atoms differ in height by 2.2 Å, so that form isn't a level layer. Its own record lists doubts.", "r²SCAN+rVV10": 1.0, "PBEsol": 1.12, "rev-vdW-DF2": 1.12}, {"member": "Cu", "note": "Its own record lists doubts.", "r²SCAN+rVV10": 1.1, "PBEsol": 1.06, "rev-vdW-DF2": 0.97}, {"member": "Ir", "note": "Its flat form's atoms differ in height by 0.9 Å, so that form isn't a level layer. Its own record lists doubts.", "r²SCAN+rVV10": 2.54, "PBEsol": 2.5, "rev-vdW-DF2": 2.41}, {"member": "Mo", "note": "Its heaped form reaches 1.3 Å deeper than the flat one, into the surface or a hollow of it, and so isn't a mound on top. Its own record lists doubts.", "r²SCAN+rVV10": 1.05, "PBEsol": 0.93, "rev-vdW-DF2": 0.98}, {"member": "Rh", "note": "Its heaped form reaches 1.9 Å deeper than the flat one, into the surface or a hollow of it, and so isn't a mound on top. Its own record lists doubts.", "r²SCAN+rVV10": 1.92, "PBEsol": 1.87, "rev-vdW-DF2": 1.87}, {"member": "Ru", "note": "Its own record lists doubts.", "r²SCAN+rVV10": 2.21, "PBEsol": 2.11, "rev-vdW-DF2": 2.1}, {"member": "W", "note": "Its heaped form reaches 1.8 Å deeper than the flat one, into the surface or a hollow of it, and so isn't a mound on top. A reacted structure lies 1.3 eV lower in r²SCAN+rVV10. Its own record lists doubts.", "r²SCAN+rVV10": 1.58, "PBEsol": 1.39, "rev-vdW-DF2": 1.44}], "agreement": {"margin": 0.04, "all methods": {"on_each_member's_sign": {"agree": 7, "disagree": 0}, "on_each_pair's_order": {"agree": 18, "disagree": 2, "too_close_to_tell": 1}}, "PBEsol against r²SCAN+rVV10": {"on_each_member's_sign": {"agree": 7, "disagree": 0}, "on_each_pair's_order": {"agree": 19, "disagree": 2}, "mean_difference": -0.06, "mean_absolute_difference_as_percent_of_the_mean_size": 5.8, "mean_absolute_difference_in_changes_between_members_as_percent_of_their_mean_size": 14.8}, "rev-vdW-DF2 against r²SCAN+rVV10": {"on_each_member's_sign": {"agree": 7, "disagree": 0}, "on_each_pair's_order": {"agree": 18, "disagree": 2, "too_close_to_tell": 1}, "mean_difference": -0.0729, "mean_absolute_difference_as_percent_of_the_mean_size": 6.6, "mean_absolute_difference_in_changes_between_members_as_percent_of_their_mean_size": 12.9}}}]}